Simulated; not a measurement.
{"series": "Pairs of Al on a site of Si with a defect on a site of Si in 3C-SiC, at the charge -2", "what_changes": "the partner", "about": "These values are gathered from the members' own records, and the series may have further members that aren't given here. A pair of members is compared in the methods that have both. The methods disagree on it if two put it in opposite orders, each by more than any stated margin, and it's otherwise too close to tell if one is within that margin. Signs are counted likewise. A percentage is null where the mean size is within the margin. Agreement between methods doesn't show that they're right.", "quantities": [{"quantity": "the relaxation volume with the Fermi level tied to the valence band's edge, in Å³", "methods_and_checks": ["Plane-wave PAW DFT, from supercells' stresses, with each method on its own lattice. Against measurements, and as a share of their mean size, HSE06 missed the volumes of 12 dopants in Si, Ge, GaAs and diamond by 20% on average, the pressure shifts of 16 levels in Si, Ge, GaAs and InP by 19%, and the traceless dipoles of 6 defects in Si and diamond by 26%, with every clear sign right. Most of those levels' shifts are largely the band's own. No other host was checked, and so no oxide or nitride."], "members": [{"member": "Al on a site of Si", "note": "In the search this pair lay above its separated parts at every Fermi level, so it isn't bound, and would last only while they can't move.", "HSE06": 7.9, "DD-r²SCAN": 7.9, "r²SCAN": 7.7, "HSEsol": 7.8}, {"member": "B on a site of Si", "note": "In the search this pair lay above its separated parts at every Fermi level, so it isn't bound, and would last only while they can't move.", "HSE06": -2.1, "DD-r²SCAN": -1.9, "r²SCAN": -2.1}], "agreement": {"margin": 0.7, "all methods": {"on_each_member's_sign": {"agree": 2, "disagree": 0}, "on_each_pair's_order": {"agree": 1, "disagree": 0}}, "DD-r²SCAN against HSE06": {"on_each_member's_sign": {"agree": 2, "disagree": 0}, "on_each_pair's_order": {"agree": 1, "disagree": 0}, "mean_difference": 0.1, "mean_absolute_difference_as_percent_of_the_mean_size": 2.0, "mean_absolute_difference_in_changes_between_members_as_percent_of_their_mean_size": 2.0}, "r²SCAN against HSE06": {"on_each_member's_sign": {"agree": 2, "disagree": 0}, "on_each_pair's_order": {"agree": 1, "disagree": 0}, "mean_difference": -0.1, "mean_absolute_difference_as_percent_of_the_mean_size": 2.0, "mean_absolute_difference_in_changes_between_members_as_percent_of_their_mean_size": 2.0}}}]}